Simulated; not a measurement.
{"reaction": "Al(CH3CH(CH3)O)(CH3)2 + NH2 → Al(CH3CH(CH2)O)(CH3)2 + NH3", "what": "Abstraction in the gas: NH2 takes H from C.", "abbreviations": {"CH3CH(CH3)O": "isopropoxide"}, "about": "One reaction of two uncharged molecules in the gas. The first is a precursor for atomic layer or chemical vapour deposition, a fragment of one or the product of its earlier exchanges, and the other a co-reactant, etchant, by-product or radical that it may meet. Such reactions run where doses overlap, and are only analogues of those on a surface. The reaction was listed by rule, so the same pair may react faster in another way, and its molecules may never have been made. Each is taken as a monomer, though some, such as BH3 and many of Al's, dimerise. Formulas show which atoms are joined, and no multiple bonds.", "method": {"program": "PySCF 2.15.1, in Gaussian basis sets with density fitting. Elements beyond Kr have scalar-relativistic core potentials, and lighter ones no relativity.", "search": "The learned potential OrbMol-v2 searched each molecule's shapes, conformers and spins. It sought the path from random guesses with the bonds half made, and by drawing the free molecules together, and followed each saddle down on both sides. Isomers of one complex are taken to interconvert freely.", "structures": "The lowest few forms of each molecule and the lowest path's saddles were relaxed in ωB97X-D3(BJ), in def2-TZVP with def2-SVP on C and H. So were that path's intermediates, and the reactants' complex and the deepest one where the potential binds them by over 34 kJ/mol, in one whole spin. That functional also gave the harmonic vibrations (by finite differences), the dipoles, the Mayer bond orders and the Hirshfeld charges, whose free atoms are spherical, spin-restricted Hartree–Fock ones.", "energies": "Single points on those structures in def2-TZVPD, with no counterpoise correction. ωB97M-V is the main method, and each molecule has the spin that is lowest in it. Open shells are unrestricted, and so is a singlet saddle, pair's complex or molecule with a partly filled d shell, where ωB97X-D3(BJ) finds that lower. Those states were tested for stability only in that functional, from which the others start. The d⁰ molecules of Cr, Ru and Os were tested too, unless a doubt says otherwise, but are taken as open shells only where all four functionals prefer that by 8 kJ/mol or more, since exact exchange favours it. Other singlet molecules are restricted and untested. r²SCAN has no exact exchange, and usually puts barriers too low. Spin–orbit coupling is left out, but for the levels of free O, OH and halogen atoms, which are from separate first-order PBE0 runs in our DFT code.", "CCSD(T)": "On restricted Hartree–Fock orbitals with a frozen core, in def2-TZVPP, plus MP2's change on going to def2-QZVPP. It isn't extrapolated to a complete basis. Transition metals' outer s and p shells, and the d shells of Ga to Br and In to I, are correlated in these valence bases with no counterpoise correction, which overbinds their saddles and complexes (by up to 26 kJ/mol, or 39%, in a few tests in MP2).", "thermal_terms": "Ideal gases at 1 bar, of rigid rotors with unscaled harmonic vibrations, each in one conformer. The entropy of modes under about 100 cm⁻¹ is damped by Grimme's formula. All the methods share these terms.", "rates": "Transition-state theory from the free reactants over each saddle, with Eckart's tunnelling. That is in series with their meeting, as hard spheres 5 Å across, and with the products' parting, by detailed balance with such a meeting (or for a single product, with its falling apart at kT/h). They're forward rates, in the limit of high pressure, with any complex in a steady state. An error of 10 kJ/mol changes one eightfold at 300 °C. The shared entropies' error can be tenfold too, and isn't in the spread."}, "known_errors": ["Against measurements on small molecules, ωB97M-V missed three of our five marks. Its reaction enthalpies are off by 7 kJ/mol on average (8%) in 27 cases with no transition metal, which passed, and by 20 (24%) in 14 with one, which missed. Its 16 rates of abstraction are off threefold on average, which passed. Its 12 other rates are off twentyfold, and their changes between like cases by 106%, which missed. The worst are its only two of transition metals: Ti(NMe2)4 with NH3 is ten million times too slow, for no known reason, and Fe(CO)4 with H2, which changes spin, 20,000 times too fast. Its 20 activation energies are off by 7 kJ/mol (42%), which missed. In that order CCSD(T), which lacks that Ti case, is off by 6%, 16%, elevenfold, eightfold and 21%. Four more cases have no calculated rate. Nearly all the rates are of silanes and germanes, and none is of Mo, W, Ru, Rh or Ir, nor of an exchange between centres, a silylation, an addition to an oxo or a transfer of O.", "In 47 random cases with a rate, most of them small, a separate search from other random starts gave one over ten times higher in 1 (2%), by 300,000 times, and over ten times lower in 2.", "DFT refines only the potential's lowest saddle for a stage, unless that fails. "], "molecules": {"Al(CH3CH(CH3)O)(CH3)2": {"spin": "singlet", "reacting_bonds": ["C–H 1.10 Å, order 0.97"], "charges_e": ["Al +0.61", "C -0.12"], "dipole_D": 0.99, "symmetry_number": 1}, "NH2": {"spin": "doublet", "dipole_D": 1.95, "symmetry_number": 2}, "Al(CH3CH(CH2)O)(CH3)2": {"spin": "doublet", "charges_e": ["Al +0.60"], "dipole_D": 1.06, "symmetry_number": 1}, "NH3": {"spin": "singlet", "reacting_bonds": ["N–H 1.01 Å, order 1.00"], "charges_e": ["N -0.33"], "dipole_D": 1.7, "symmetry_number": 3}}, "reaction_enthalpy_at_298_K_kJ_mol": {"ωB97M-V": -18.3, "PW6B95-D3(BJ)": -18.9, "PBE0-D3(BJ)": -20.5, "r²SCAN-D4": -21.6, "CCSD(T)": -16.7, "range": "4.9 kJ/mol, 26% of their mean size", "signs": "agree"}, "of_which_zero_point_kJ_mol": 1.0, "reaction_entropy_at_298_K_J_mol_K": -1.9, "ωB97M-V_reaction_free_energy_at_1_bar_kJ_mol": {"100 °C": -17.8, "200 °C": -17.9, "300 °C": -18.2, "400 °C": -18.6}, "paths": [{"whole_spin": "doublet", "tries": 224, "path": "The lowest found. A lower one may exist.", "stages": [{"saddle_between": "the reactants' complex and the products' complex, by descents on the potential, whose saddle is like this one", "imaginary_mode_cm-1": "1122i", "enthalpy_over_the_free_reactants_at_298_K_kJ_mol": {"ωB97M-V": -52.2, "PW6B95-D3(BJ)": -63.8, "PBE0-D3(BJ)": -71.0, "r²SCAN-D4": -80.7, "range": "28.5 kJ/mol, 43% of their mean size", "signs": "agree"}, "of_which_zero_point_kJ_mol": 3.2, "entropy_at_298_K_J_mol_K": -183.9, "parting": ["C–H 1.23 Å, order 0.66"], "forming": ["N–H 1.41 Å, order 0.38"], "other_bonds_between_the_two": ["Al–N 2.04 Å, order 0.50"], "charge_on_the_first_reactants_atoms_e": -0.15, "spin_on_them": 0.48, "structure_Å": "Al 0.00 0.00 0.00; C 0.20 -0.05 1.95; H -0.09 -1.02 2.38; H -0.43 0.72 2.43; H 1.24 0.15 2.27; C -1.66 -0.63 -0.86; H -1.96 -1.63 -0.50; H -1.58 -0.69 -1.96; H -2.50 0.05 -0.65; C 1.43 2.82 -2.56; H 2.27 3.22 -1.96; H 0.56 3.48 -2.41; H 1.71 2.85 -3.63; C 1.09 1.41 -2.09; H 0.25 1.04 -2.72; C 2.27 0.48 -2.32; H 2.47 0.17 -3.36; H 1.93 -0.53 -1.69; H 3.19 0.80 -1.79; O 0.74 1.42 -0.74; N 1.35 -1.36 -0.71; H 2.18 -1.60 -0.18; H 1.07 -2.16 -1.27"}], "lowest_complexes_found": [{"what": "the products' complex", "enthalpy_over_the_free_reactants_at_298_K_kJ_mol": {"ωB97M-V": -118.7, "PW6B95-D3(BJ)": -117.7, "PBE0-D3(BJ)": -124.4, "r²SCAN-D4": -126.8, "range": "9.1 kJ/mol, 7% of their mean size", "signs": "agree"}, "entropy_at_298_K_J_mol_K": -153.4, "parting": ["C–H 2.47 Å, order 0.08"], "forming": ["N–H 1.02 Å, order 0.94"], "other_bonds_between_the_two": ["Al–N 2.07 Å, order 0.50"], "charge_on_the_first_reactants_atoms_e": -0.14, "spin_on_them": 0.98}, {"what": "the reactants' complex", "enthalpy_over_the_free_reactants_at_298_K_kJ_mol": {"ωB97M-V": -119.5, "PW6B95-D3(BJ)": -124.6, "PBE0-D3(BJ)": -121.4, "r²SCAN-D4": -131.7, "range": "12.2 kJ/mol, 10% of their mean size", "signs": "agree"}, "entropy_at_298_K_J_mol_K": -143.7, "parting": ["C–H 1.10 Å, order 0.96"], "forming": ["N–H 3.09 Å, order 0.00"], "other_bonds_between_the_two": ["Al–N 1.79 Å, order 1.16"], "charge_on_the_first_reactants_atoms_e": 0.21, "spin_on_them": 0.95}]}], "rates": {"°C": [100, 200, 300, 400], "log10_rate_constant_cm3_per_molecule_and_s": {"ωB97M-V": [-9.3, -10.0, -10.7, -11.2], "PW6B95-D3(BJ)": [-9.2, -9.3, -9.7, -10.3], "PBE0-D3(BJ)": [-9.2, -9.2, -9.4, -9.8], "r²SCAN-D4": [-9.2, -9.2, -9.2, -9.3], "range": [0.1, 0.8, 1.5, 1.9]}, "ωB97M-V_log10_chance_per_collision": [-0.1, -0.8, -1.5, -2.1], "ωB97M-V_limited_at_300_°C_by": "a saddle", "ωB97M-V_tunnelling_factor_at_the_highest_saddle": [1.0, 1.0, 1.0, 1.0]}, "doubts": ["Some of these results are doubtful; see the notes after them."], "notes_on_the_results": {"doubts": ["Its highest saddle lies below the free reactants in electronic energy, where transition-state theory overstates the rate. No barrier was sought on the way into the complex before it."]}, "run_times": ["search over shapes, conformers and spins, with the learned potential OrbMol-v2, 4 runs (3 to 20 atoms): 9 to 82 s each on 4 vCPUs (AMD EPYC).", "ωB97X-D3(BJ) relaxations and vibrations, and single points in four functionals, in PySCF, 2 runs (19 to 20 atoms): 726 to 1,363 s each on 8 vCPUs (AMD EPYC, Intel Xeon).", "ωB97X-D3(BJ) relaxations and vibrations, and single points in four functionals, in PySCF, 2 runs (3 to 4 atoms): 12 to 16 s each on 4 vCPUs (AMD EPYC).", "search for a reaction's path, with the learned potential OrbMol-v2, 2 runs (23 atoms): 642 to 664 s each on 16 vCPUs (AMD EPYC).", "ωB97X-D3(BJ) saddle search and vibrations, and single points in four functionals, in PySCF (23 atoms): 2,492 s on 8 vCPUs (AMD EPYC).", "ωB97X-D3(BJ) relaxation of a complex, its vibrations, and single points in four functionals, in PySCF, 2 runs (23 atoms): 1,913 to 2,195 s each on 8 vCPUs (AMD EPYC).", "CCSD(T) in a triple-zeta basis, and MP2 in that and a quadruple-zeta one, in PySCF (20 atoms): 2,099 s on 16 vCPUs (Intel Xeon).", "CCSD(T) in a triple-zeta basis, and MP2 in that and a quadruple-zeta one, in PySCF, 2 runs (3 to 4 atoms): 8 to 11 s each on 4 vCPUs (AMD EPYC).", "CCSD(T) in a triple-zeta basis, and MP2 in that and a quadruple-zeta one, in PySCF (19 atoms): 10,458 s on 32 vCPUs (AMD EPYC)."]}